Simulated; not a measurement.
{"series": "Competing phases: perovskite BaTiO₃ with 6 Ca for Ba in 8 formula units, made neutral, with its cations in a quasi-random order, stress-free", "what_changes": "what makes it neutral", "about": "These values are gathered from the members' own records, and the series may have further members that aren't given here. A pair of members is compared in the methods that have both. The methods disagree on it if two put it in opposite orders, each by more than any stated margin, and it's otherwise too close to tell if one is within that margin. Signs are counted likewise. A percentage is null where the mean size is within the margin. Agreement between methods doesn't show that they're right.", "quantities": [{"quantity": "its energy over the compounds into which it could split, in meV per formula unit", "methods_and_checks": ["DFT in VASP at 0 K, in small ordered cells, from structures that the learned potential PET-MAD proposed. Each functional has its own relaxations, but for HSE06, which is on the r²SCAN+rVV10 structures. For such cells it has no check against measurements. A doped cell is one arrangement in one shape of cell, either of which can decide the sign of a change."], "members": [{"member": "6 Hf for Ti", "note": "As the cell repeats, its remaining Ba and Ti atoms form endless rows of sites under 4 Å apart. ", "r²SCAN+rVV10": 143.9, "PBEsol": 135.4, "LDA": 151.7, "HSE06": 128.0}, {"member": "6 Zr for Ti", "note": "As the cell repeats, its remaining Ba and Ti atoms form endless rows of sites under 4 Å apart. ", "r²SCAN+rVV10": 140.0, "PBEsol": 129.7, "LDA": 147.1, "HSE06": 122.0}], "agreement": {"margin": 1.5, "all methods": {"on_each_member's_sign": {"agree": 2, "disagree": 0}, "on_each_pair's_order": {"agree": 1, "disagree": 0}}, "PBEsol against r²SCAN+rVV10": {"on_each_member's_sign": {"agree": 2, "disagree": 0}, "on_each_pair's_order": {"agree": 1, "disagree": 0}, "mean_difference": -9.4, "mean_absolute_difference_as_percent_of_the_mean_size": 6.6, "mean_absolute_difference_in_changes_between_members_as_percent_of_their_mean_size": 46.2}, "LDA against r²SCAN+rVV10": {"on_each_member's_sign": {"agree": 2, "disagree": 0}, "on_each_pair's_order": {"agree": 1, "disagree": 0}, "mean_difference": 7.45, "mean_absolute_difference_as_percent_of_the_mean_size": 5.2, "mean_absolute_difference_in_changes_between_members_as_percent_of_their_mean_size": 17.9}, "HSE06 against r²SCAN+rVV10": {"on_each_member's_sign": {"agree": 2, "disagree": 0}, "on_each_pair's_order": {"agree": 1, "disagree": 0}, "mean_difference": -17.0, "mean_absolute_difference_as_percent_of_the_mean_size": 11.9, "mean_absolute_difference_in_changes_between_members_as_percent_of_their_mean_size": 53.8}}}]}